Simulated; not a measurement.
{"reaction": "Pt(CH2CHCH2)2 + HI → PtH(CH2CHCH2)2I", "what": "Oxidative addition in the gas: the metal inserts into the I–H bond of HI.", "abbreviations": {"CH2CHCH2": "allyl"}, "about": "One reaction of two uncharged molecules in the gas. The first is a precursor for atomic layer or chemical vapour deposition, a fragment of one or the product of its earlier exchanges, and the other a co-reactant, etchant, by-product or radical that it may meet. Such reactions run where doses overlap, and are only analogues of those on a surface. The reaction was listed by rule, so the same pair may react faster in another way, and its molecules may never have been made. Each is taken as a monomer, though some, such as BH3 and many of Al's, dimerise. Formulas show which atoms are joined, and no multiple bonds.", "method": {"program": "PySCF 2.15.1, in Gaussian basis sets with density fitting. Elements beyond Kr have scalar-relativistic core potentials, and lighter ones no relativity.", "search": "The learned potential OrbMol-v2 searched each molecule's shapes, conformers and spins. It sought the path from random guesses with the bonds half made, and by drawing the free molecules together, and followed each saddle down on both sides. Isomers of one complex are taken to interconvert freely.", "structures": "The lowest few forms of each molecule and the lowest path's saddles were relaxed in ωB97X-D3(BJ), in def2-TZVP with def2-SVP on C and H. So were that path's intermediates, and the reactants' complex and the deepest one where the potential binds them by over 34 kJ/mol, in one whole spin. That functional also gave the harmonic vibrations (by finite differences), the dipoles, the Mayer bond orders and the Hirshfeld charges, whose free atoms are spherical, spin-restricted Hartree–Fock ones.", "energies": "Single points on those structures in def2-TZVPD, with no counterpoise correction. ωB97M-V is the main method, and each molecule has the spin that is lowest in it. Open shells are unrestricted, and so is a singlet saddle, pair's complex or molecule with a partly filled d shell, where ωB97X-D3(BJ) finds that lower. Those states were tested for stability only in that functional, from which the others start. The d⁰ molecules of Cr, Ru and Os were tested too, unless a doubt says otherwise, but are taken as open shells only where all four functionals prefer that by 8 kJ/mol or more, since exact exchange favours it. Other singlet molecules are restricted and untested. r²SCAN has no exact exchange, and usually puts barriers too low. Spin–orbit coupling is left out, but for the levels of free O, OH and halogen atoms, which are from separate first-order PBE0 runs in our DFT code.", "CCSD(T)": "On restricted Hartree–Fock orbitals with a frozen core, in def2-TZVPP, plus MP2's change on going to def2-QZVPP. It isn't extrapolated to a complete basis. Transition metals' outer s and p shells, and the d shells of Ga to Br and In to I, are correlated in these valence bases with no counterpoise correction, which overbinds their saddles and complexes (by up to 26 kJ/mol, or 39%, in a few tests in MP2).", "thermal_terms": "Ideal gases at 1 bar, of rigid rotors with unscaled harmonic vibrations, each in one conformer. The entropy of modes under about 100 cm⁻¹ is damped by Grimme's formula. All the methods share these terms.", "rates": "Transition-state theory from the free reactants over each saddle, with Eckart's tunnelling. That is in series with their meeting, as hard spheres 5 Å across, and with the products' parting, by detailed balance with such a meeting (or for a single product, with its falling apart at kT/h). They're forward rates, in the limit of high pressure, with any complex in a steady state. An error of 10 kJ/mol changes one eightfold at 300 °C. The shared entropies' error can be tenfold too, and isn't in the spread."}, "known_errors": ["Against measurements on small molecules, ωB97M-V missed three of our five marks. Its reaction enthalpies are off by 7 kJ/mol on average (8%) in 27 cases with no transition metal, which passed, and by 20 (24%) in 14 with one, which missed. Its 16 rates of abstraction are off threefold on average, which passed. Its 12 other rates are off twentyfold, and their changes between like cases by 106%, which missed. The worst are its only two of transition metals: Ti(NMe2)4 with NH3 is ten million times too slow, for no known reason, and Fe(CO)4 with H2, which changes spin, 20,000 times too fast. Its 20 activation energies are off by 7 kJ/mol (42%), which missed. In that order CCSD(T), which lacks that Ti case, is off by 6%, 16%, elevenfold, eightfold and 21%. Four more cases have no calculated rate. Nearly all the rates are of silanes and germanes, and none is of Mo, W, Ru, Rh or Ir, nor of an exchange between centres, a silylation, an addition to an oxo or a transfer of O.", "In 47 random cases with a rate, most of them small, a separate search from other random starts gave one over ten times higher in 1 (2%), by 300,000 times, and over ten times lower in 2.", "DFT refines only the potential's lowest saddle for a stage, unless that fails. "], "molecules": {"Pt(CH2CHCH2)2": {"spin": "singlet", "charges_e": ["Pt +0.27"], "dipole_D": 0.32, "symmetry_number": 2}, "HI": {"spin": "singlet", "reacting_bonds": ["I–H 1.61 Å, order 0.99"], "charges_e": ["I -0.06"], "dipole_D": 0.51, "symmetry_number": 1}, "PtH(CH2CHCH2)2I": {"spin": "singlet", "reacting_bonds": ["Pt–I 2.63 Å, order 0.74", "Pt–H 1.56 Å, order 0.81"], "charges_e": ["Pt +0.41"], "dipole_D": 5.97, "symmetry_number": 1}}, "the_parted_bond_in_the_product": "I–H 2.92 Å, order 0.04", "reaction_enthalpy_at_298_K_kJ_mol": {"ωB97M-V": -24.2, "PW6B95-D3(BJ)": -21.9, "PBE0-D3(BJ)": -32.0, "r²SCAN-D4": -38.7, "CCSD(T)": -36.9, "range": "16.8 kJ/mol, 55% of their mean size", "signs": "agree"}, "of_which_zero_point_kJ_mol": 14.7, "reaction_entropy_at_298_K_J_mol_K": -140.8, "ωB97M-V_reaction_free_energy_at_1_bar_kJ_mol": {"100 °C": 28.6, "200 °C": 43.1, "300 °C": 57.6, "400 °C": 72.0}, "paths": [{"whole_spin": "singlet", "tries": 208, "path": "The lowest found. A lower one may exist.", "stages": [{"saddle_between": "the reactants' complex and the product, by descents on the potential, whose saddle is like this one", "imaginary_mode_cm-1": "203i", "enthalpy_over_the_free_reactants_at_298_K_kJ_mol": {"ωB97M-V": 28.1, "PW6B95-D3(BJ)": 24.1, "PBE0-D3(BJ)": 11.8, "r²SCAN-D4": 4.4, "CCSD(T)": 14.4, "range": "23.7 kJ/mol, 143% of their mean size", "signs": "agree"}, "of_which_zero_point_kJ_mol": 5.0, "entropy_at_298_K_J_mol_K": -141.3, "parting": ["I–H 1.98 Å, order 0.44"], "forming": ["Pt–I 2.84 Å, order 0.43", "Pt–H 1.64 Å, order 0.49"], "charge_on_the_first_reactants_atoms_e": 0.24, "structure_Å": "Pt 0.00 0.00 0.00; C 0.11 -1.92 -1.06; H 0.92 -2.08 -1.79; H -0.90 -2.10 -1.43; C 0.40 -2.08 0.32; H 1.43 -2.28 0.63; C -0.57 -1.68 1.28; H -1.63 -1.84 1.08; H -0.29 -1.68 2.34; C -0.64 1.35 -1.65; H -1.02 0.93 -2.58; H 0.22 2.03 -1.74; C -1.50 1.46 -0.53; H -2.52 1.06 -0.57; C -0.91 1.81 0.72; H -1.53 1.77 1.62; H -0.12 2.57 0.74; I 2.73 0.80 0.02; H 1.13 0.38 1.12"}]}], "rates": {"°C": [100, 200, 300, 400], "log10_rate_constant_cm3_per_molecule_and_s": {"ωB97M-V": [-17.8, -16.8, -16.2, -15.7], "PW6B95-D3(BJ)": [-17.2, -16.4, -15.8, -15.4], "PBE0-D3(BJ)": [-15.5, -15.0, -14.7, -14.5], "r²SCAN-D4": [-14.5, -14.2, -14.0, -13.9], "CCSD(T)": [-15.9, -15.3, -14.9, -14.7], "range": [3.3, 2.6, 2.2, 1.8]}, "ωB97M-V_log10_chance_per_collision": [-8.1, -7.3, -6.7, -6.2], "ωB97M-V_limited_at_300_°C_by": "a saddle", "ωB97M-V_tunnelling_factor_at_the_highest_saddle": [1.0, 1.0, 1.0, 1.0]}, "doubts": ["A single product has to lose its energy in collisions, so at a reactor's low pressure the rate can be far lower, or the product may fall apart in another way.", "Some of these results are doubtful; see the notes after them."], "notes_on_the_results": {"doubts": ["In ωB97X-D3(BJ) PtH(CH2CHCH2)2I has a singlet form at least 138 kJ/mol lower, in which a new C–H bond has formed and a ligand has left the Pt, so it may not last."]}, "run_times": ["search over shapes, conformers and spins, with the learned potential OrbMol-v2, 3 runs (2 to 19 atoms): 7 to 122 s each on 4 vCPUs (AMD EPYC, Intel Xeon).", "ωB97X-D3(BJ) relaxations and vibrations, and single points in four functionals, in PySCF, 2 runs (17 to 19 atoms): 759 to 1,851 s each on 8 vCPUs (AMD EPYC).", "ωB97X-D3(BJ) relaxations and vibrations, and single points in four functionals, in PySCF (2 atoms): 11 s on 4 vCPUs (AMD EPYC).", "search for a reaction's path, with the learned potential OrbMol-v2, 2 runs (19 atoms): 473 to 528 s each on 16 vCPUs (Intel Xeon).", "ωB97X-D3(BJ) saddle search and vibrations, and single points in four functionals, in PySCF (19 atoms): 1,097 s on 8 vCPUs (AMD EPYC).", "CCSD(T) in a triple-zeta basis, and MP2 in that and a quadruple-zeta one, in PySCF, 3 runs (17 to 19 atoms): 2,247 to 10,069 s each on 32 vCPUs (AMD EPYC, Intel Xeon).", "CCSD(T) in a triple-zeta basis, and MP2 in that and a quadruple-zeta one, in PySCF (2 atoms): 5 s on 4 vCPUs (AMD EPYC)."]}